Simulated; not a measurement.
{"formula": "NaCmTe2", "space_group": "R-3m", "property": "orbital make-up of the electronic states", "method": {"name": "r²SCAN+rVV10, with Löwdin's projections of the states", "program": "our DFT code", "known_error": "In our tests on 61 crystals, our DFT code and VASP agreed within 0.05 eV on a centre and 1 point on a share nine times in ten, but another choice of orbitals often changes a share by 10 to 60% of itself, and typically moves a centre by 0.1 eV, or by 0.3 for an early metal's d and 0.7 for a metal's p."}, "notes": ["Our DFT code projects the states on free atoms' orbitals, made orthogonal by Löwdin's method, and our own script averages over energy, so counts and shares are approximate.", "A shell's centre is the mean energy of the middle 80% of its filled states, over all its element's atoms, and its marks are the means around their 10% and 90% points. Its count includes its share of the bonds, so a formally empty shell has one too.", "Energies are from the valence-band top, and states are counted down to −12 eV, or −17 for Cm 6d, Te 5s and Te 5p. A shell may have gaps between its marks, so its centre is a mean and needn't be a level. Weight in a distant band can pull a mark far out, and the centre too.", "In reality the 5f states of Cm are much changed by spin–orbit coupling and by correlation, which are left out, so their figures are only a rough guide.", "The shares of the highest filled and the lowest empty state are means over any states that are degenerate with them. Those within 0.3 eV can differ, since a flatter band nearby can outweigh that state.", "The rest of the states lies in shells that aren't named, such as most elements' outer s, or in no orbital, as between the atoms. Most metals' empty p shells aren't projected on, so their neighbours' counts and shares take in part of that weight.", "The d shell of Cm is wide enough to take in part of the neighbours' states, so its weight in the filled states can be too high.", "These states are calculated without spin–orbit coupling, which would split Te 5p.", "The remaining notes are on the crystal's structure and ground state.", "Nearly all the compounds of Cm from which the hull is built are copies of like elements' compounds, so a missing competing phase is likelier than usual.", "The gap in r²SCAN+rVV10 is typically 20 to 30% too narrow, by our tests.", "With spin–orbit coupling a gap in r²SCAN+rVV10 is usually too narrow, so it needn't be nearer the real one than the gap without.", "r²SCAN+rVV10 can choose the wrong magnetic order, or give one to a crystal that really has none."], "values": {"filled_shells": {"Cm 6d": {"electrons_per_atom": 1.9, "centre_eV": null, "lower_mark_eV": null, "upper_mark_eV": -1.1}, "Cm 5f": {"electrons_per_atom": 7.1, "centre_eV": -3.16, "lower_mark_eV": -3.3, "upper_mark_eV": -2.7}, "Te 5s": {"electrons_per_atom": 1.7, "centre_eV": -10.15, "lower_mark_eV": -10.5, "upper_mark_eV": -9.4}, "Te 5p": {"electrons_per_atom": 4.7, "centre_eV": -1.7, "lower_mark_eV": -3.1, "upper_mark_eV": -0.6}}, "shares_within_0.3_eV_of_the_valence_band_top_percent": {"Te 5p": 85, "Cm 5f": 10, "Cm 6d": 3, "the rest": 1}, "shares_within_0.3_eV_of_the_conduction_band_bottom_percent": {"Cm 6d": 55, "Cm 5f": 31, "Te 5p": 6, "the rest": 8}, "shares_of_the_highest_filled_state_percent": {"Te 5p": 87, "Cm 5f": 12, "the rest": 1}, "shares_of_the_lowest_empty_state_percent": {"Cm 6d": 83, "Te 5p": 7, "Te 5s": 1, "the rest": 10}}, "structure": {"cell": {"a": 4.471, "c": 22.275}, "sites": [["Na", "3a", 0, 0, 0], ["Cm", "3b", 0, 0, 0.5], ["Te", "6c", 0, 0, 0.2466]], "relaxed_in": "r²SCAN+rVV10", "starting_structure": "a guess, made by putting other elements into another crystal's structure, with its cell estimated from like compounds, by learned potentials and a fit to DFT's volumes"}, "ground_state": {"method": "r²SCAN+rVV10", "program": "our DFT code", "energy_above_hull_meV_per_atom": 0, "magnetic_order": "antiferromagnetic"}, "notes_on_the_results": {"notes": ["Part of Cm 6d lies far down, among the s bands, which pull its lower mark down to −10.1 eV, and can pull its centre too, which comes out at −2.82 eV, so neither is given as a value."]}, "run_times": {"this_property": ["Our DFT code, r²SCAN+rVV10 single point with density of states (8 atoms, 144 k-points, 1,352-point k-mesh for the density of states, spin-polarised): 40 s on 16 vCPUs (AMD EPYC)."]}}